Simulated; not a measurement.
{"formula": "Na2RuH2F8", "space_group": "C2/m", "property": "magnetic ground state among collinear orders", "method": {"name": "r²SCAN", "program": "dft", "known_error": "On insulators without a U in our tests, it told rightly whether a magnet has a net moment or is an antiferromagnet in 124 of 135, missed measured ordered moments by 0.4 μB on average, and gave an order to 9 of 22 that really have none. Its competing phases and elements may have used any of our builds. Put on one zero, their energies agreed within 0.13 meV per atom in nine of ten, but about one magnetic run in fifty ended in another state."}, "notes": ["The moments are spins alone, and a site's is that within a sphere whose radius is about 0.4 of its atom's shortest bond. That holds only a third to three quarters of a 4d or 5d ion's spin.", "A label such as F3 counts that element's sites, in the structure's order."], "caution": "Some of these results are doubtful; see the notes after them.", "structure": {"cell": {"a": 7.397, "b": 8.005, "c": 5.46, "beta": 114.35}, "sites": [["Na", "4g", 0, 0.2647, 0], ["Ru", "2c", 0, 0, 0.5], ["H", "4i", 0.3525, 0, 0.2766], ["F", "4i", 0.1447, 0, 0.2693], ["F", "4i", 0.4672, 0, 0.2361], ["F", "8j", 0.1671, 0.1661, 0.7379]], "relaxed_in": "r²SCAN", "starting_structure": "a guess, made by putting other elements into another crystal's structure, and relaxing or resizing it with learned potentials"}, "values": {"magnetic_order": "antiferromagnetic", "kind_of_order_is_decided_in_this_method": false, "net_moment_μB_per_formula_unit": 0.0, "site_moments_μB": {"Ru": [1.18, -1.18], "F3": [0.07, -0.07]}, "list_of_orders": [{"order": "the ground state's order (spins opposed in 1/3 of the Ru–Ru pairs at 5.45 Å and all at 6.55 Å)", "energy_meV_per_magnetic_atom": -0.3}, {"order": "spins opposed in 2/3 of the Ru–Ru pairs at 5.45 Å and half at 6.55 Å", "energy_meV_per_magnetic_atom": -0.3}, {"order": "spins opposed in all of the Ru–Ru pairs at 5.45 Å and none at 6.55 Å", "energy_meV_per_magnetic_atom": -0.3}, {"order": "spins opposed in 1/3 of the Ru–Ru pairs at 5.45 Å and half at 6.55 Å", "energy_meV_per_magnetic_atom": 0.0}, {"order": "parallel spins", "energy_meV_per_magnetic_atom": 0}]}, "ground_state": {"method": "r²SCAN", "program": "dft", "energy_above_hull_meV_per_atom": 0}, "notes_on_the_results": {"notes": ["By their coarse meshes of k-points, the list's energies can be several meV off.", "The lowest orders that were compared lie within 1 meV per magnetic atom of each other, so in this method the crystal would order only below about 10 K, if at all, unless other pairs of spins couple more strongly.", "The magnetic order is undecided, since the lowest states are too close to rank with confidence. One of them has a net moment of 2.0 μB per formula unit, and the values are for another. Spins are opposed in 1/3 of the Ru–Ru pairs at 5.45 Å and in all at 6.55 Å. The spins form alternating (001) layers, 5.0 Å apart.", "This is the lowest state found from seven collinear starts. The list's distances and energies, per Ru, are from rougher runs with fewer k-points, on the structure relaxed from parallel spins. With the full k-points, and relaxed only where that promised a gain, this state lies 0.3 meV per Ru below parallel spins. Relaxing this order promised next to no gain, so its structure is the one to which the parallel start relaxed. The gap depends on the order: in r²SCAN and on the same k-points, another state, with a net moment of 2.0 μB per formula unit, has a gap that is 0.08 eV narrower. The list leaves out further states, from 0.0 up.", "Without a U, the gap in r²SCAN of a compound with moments on an open d shell can be several times too narrow.", "The ground state leaves out spin–orbit coupling, which is strong on Ru, and can change or remove the moments, and with them the order and any gap."]}}